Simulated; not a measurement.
{"material": "P4/nmm BaHfN₂(001) on Fd-3m MgAl₂O₄(100)", "family": "junctions of semiconductors and insulators", "design": {"substrate": "MgAl2O4", "film": "BaHfN2", "fit": 1}, "method": "One abrupt interface between two stoichiometric slabs in vacuum, at 0 K, with the film strained to the substrate. Indices are on the axes of each space group's standard setting. Each crystal was relaxed beforehand in r²SCAN+rVV10 in VASP. The learned potential PET-MAD ranked its faces and endings, and with D3 chose the arrangement, and but for magnetic metals and some other magnets set the film's thinning and inner displacements and each slab's far face, which DFT holds as they are. r²SCAN+rVV10 in our DFT code (PAW, 480 eV, dipole correction) relaxed up to 6 Å on each side of the interface, and the same atoms of each slab alone, for up to three pairs of endings. The values are those of the pair with the highest work of separation less the cost of its two cuts, which is the potential's less what the bare slabs gain in DFT. That pair's bare substrate is then looked up in a table, made once beforehand, of the slabs that this library's calculations relaxed for the same cut of that face. The lowest in the same cell and on the same k-mesh is taken, unless one on another mesh, or in a smaller cell that tiles this one, is clearly lower. Any with more paired anions is passed over. The table's slab is run as it stands, in this cell and on this k-mesh, and here it's 0.81 J/m² lower than the search's own. So the work of separation, the substrate's bare levels and the dipole are that slab's. The bare film is the search's own, and may not be its lowest. The field that carries the joined cell's band edges to the interface is still fitted with the search's own slab. Band edges are those of the unstrained bulk crystals in HSE06, plus any spin–orbit shift, lined up by the atoms' potentials in each slab's middle, and followed to the interface along any field there. The spin–orbit shifts of BaHfN₂ are from r²SCAN in VASP.", "check_against_measurements": {"summary": "The valence offsets were compared with published measurements on 103 pairs, whatever face was measured, and the conduction offsets on 40, many of them derived from measured gaps. They were 0.91 and 0.93 eV off (root mean square). Half of the valence offsets were within 0.38 eV, but 19 missed by over 1 eV, and the worst by 3.9 eV. Sorted afterwards, those with a face that is said to be made neutral by a partly filled plane, or with a warning of a field, did no better than predicting no change, and those with a gap of over 6 eV were about 1.2 eV off. The work and the dipole are unchecked. About a fifth of the library was added after this comparison: most of its magnets, ordered alloys and semimetals, every crystal of over 24 atoms, and those with Pr, Nd or a noble gas.", "properties": {"valence offset": {"bar": "missed, with a mean error in a change of 0.92 eV, against a bar of 0.35 and 1.76 for predicting no change", "least_change_taken_as_resolved": "0.95 eV"}, "conduction offset": {"bar": "missed, with a mean error in a change of 0.70 eV, against a bar of 0.35 and 1.42 for predicting no change", "least_change_taken_as_resolved": "0.95 eV"}}}, "known_limit": "Our DFT code often warns that a k-mesh, which is shifted off Γ, lacks the crystal's symmetry. For 107 bulk crystals with that warning, the HSE06 gaps were within 0.1 eV of VASP's. Its effect on the slabs is untested.", "warnings": ["Nothing tests how far the two crystals would react in time, or whether this interface could be grown. Other faces, endings or oxygen contents can give very different values."], "caution": "Some of these results are doubtful; see the notes after them.", "substrate": {"formula": "MgAl2O4", "space_group": "Fd-3m", "lattice_lengths_A": [8.062, 8.062, 8.062], "face": "(100)", "cells_in_the_ending": 1, "outer_planes_before_relaxing": "AlO₂, Mg at 1.1 Å, Al₂O₄ at 2.1 Å (the cut goes through a plane of Al₂O₄, and leaves it partly filled, with AlO₂)", "on_the_relaxed_bare_face": "each element's outermost atom lies at a depth of 0.0 Å for O, 1.0 Å for Al and 1.2 Å for Mg", "hse06_gap_eV": 7.27, "r2scan_rvv10_gap_without_spin_orbit_coupling_eV": 6.22, "spin_orbit_coupling_included": false, "bare_ionisation_energy_eV": 8.99, "bare_electron_affinity_eV": 1.72}, "film": {"formula": "BaHfN2", "space_group": "P4/nmm", "lattice_lengths_A": [4.123, 4.123, 8.356], "face": "(001)", "cells_in_the_ending": 1, "outer_planes_before_relaxing": "BaN, Hf at 2.2 Å, N₂ at 2.9 Å", "on_the_relaxed_bare_face": "each element's outermost atom lies at a depth of 0.0 Å for Ba, 0.3 Å for N and 2.3 Å for Hf", "note": "The lattice lengths are the unstrained crystal's, and the bare levels the strained film's.", "hse06_gap_eV": 2.14, "r2scan_rvv10_gap_without_spin_orbit_coupling_eV": 1.6, "spin_orbit_coupling_included": true, "bare_ionisation_energy_eV": 2.19, "bare_electron_affinity_eV": 0.05}, "fit": "2 cells of BaHfN₂(001) on 1 of MgAl₂O₄(100), with [1-10] along [011], in 32.5 Å² and 111 atoms; the film is strained by −2.2% and −2.2% in the plane and +2.9% along its normal", "values": {"valence_offset_eV": null, "conduction_offset_eV": null, "work_of_separation_J_per_m2": null, "shortest_distance_across_A": null, "interface_dipole_eV": null, "alignment": null}, "standard_errors": {}, "definitions": {"valence_offset_eV": "The film's valence edge less the substrate's.", "conduction_offset_eV": "The film's conduction edge less the substrate's.", "work_of_separation_J_per_m2": "The energy to part the interface into two relaxed slabs, with the film still strained.", "shortest_distance_across_A": "The shortest distance between an atom of the substrate and one of the film.", "interface_dipole_eV": "How far joining raises the film's levels against the substrate's, from where a common vacuum level puts them."}, "search": ["MgAl₂O₄ ends, before relaxing and in one cell of its face, in AlO₂, Mg at 1.1 Å, Al₂O₄ at 2.1 Å (the cut goes through a plane of Al₂O₄, and leaves it partly filled, with AlO₂)", "BaHfN₂ ends, before relaxing and in one cell of its face, in BaN, Hf at 2.2 Å, N₂ at 2.9 Å"], "other_endings": [], "bonding": null, "structure": {"cell_A": [[5.7, 0.0, 0.0], [0.0, 5.7, 0.0], [0.0, 0.0, 57.6]], "symbols": "O Al O Mg O O Al Al O O Mg O O Al Al O O Mg O O Al Al O O Mg O O Al Al O O Mg O O Al Al O O Mg O O Al Al O O Mg O O Al Al O O Mg O O Al Al O O Mg O Al O Ba N Hf N N Hf N Ba Ba N Hf N N Hf N Ba Ba N Hf N N Hf N Ba Ba N Hf N N Hf N Ba Ba N Hf N N Hf N Ba Ba N Hf N N Hf N Ba", "substrate_atoms": 63, "positions_from_the_learned_potential_A": [[1.28, 3.2, 6.76], [5.66, 3.94, 7.39], [4.09, 4.57, 7.31], [2.75, 3.1, 7.93], [5.61, 1.12, 9.0], [0.09, 4.37, 9.13], [4.18, 5.61, 9.04], [1.35, 0.05, 9.37], [2.71, 4.44, 9.38], [2.79, 1.27, 9.11], [0.01, 2.7, 10.17], [1.56, 0.08, 11.17], [4.09, 0.01, 11.05], [2.87, 1.45, 11.2], [2.83, 4.28, 11.22], [4.12, 2.85, 11.3], [1.57, 2.84, 11.32], [5.64, 5.7, 12.22], [2.85, 4.12, 13.11], [2.85, 1.58, 13.11], [1.43, 2.85, 13.22], [4.28, 2.85, 13.22], [0.0, 1.58, 13.33], [5.7, 4.12, 13.33], [2.85, -0.0, 14.23], [4.43, 2.85, 15.13], [1.27, 2.85, 15.13], [-0.0, 4.28, 15.23], [-0.0, 1.43, 15.23], [1.27, -0.0, 15.34], [4.43, -0.0, 15.34], [2.85, 2.85, 16.24], [5.7, 1.27, 17.14], [5.7, 4.43, 17.14], [4.28, -0.0, 17.25], [1.43, -0.0, 17.25], [2.85, 4.43, 17.36], [2.85, 1.27, 17.36], [5.7, 2.85, 18.26], [1.58, -0.0, 19.16], [4.12, -0.0, 19.16], [2.85, 1.43, 19.26], [2.85, 4.28, 19.26], [4.12, 2.85, 19.37], [1.58, 2.85, 19.37], [5.7, 5.68, 20.25], [2.85, 4.11, 21.16], [2.86, 1.58, 21.22], [1.42, 2.88, 21.27], [4.28, 2.88, 21.26], [5.69, 1.62, 21.29], [5.69, 4.15, 21.43], [2.86, 5.6, 22.29], [4.46, 2.86, 23.24], [1.28, 2.82, 23.19], [5.69, 4.33, 23.45], [0.01, 1.41, 23.09], [1.25, 0.1, 23.41], [4.43, 0.16, 23.43], [2.89, 2.0, 24.0], [0.2, 4.34, 25.27], [1.24, 5.61, 25.8], [2.36, 1.19, 25.61], [1.16, 5.6, 50.84], [4.0, 5.59, 50.41], [4.0, 5.6, 48.43], [5.43, 1.32, 47.66], [5.43, 4.17, 47.66], [1.15, 5.6, 46.92], [1.15, 5.6, 44.93], [4.0, 5.6, 44.65], [1.15, 5.6, 42.09], [4.0, 5.6, 41.82], [4.0, 5.6, 39.83], [5.43, 1.32, 39.07], [5.43, 4.18, 39.07], [1.15, 5.6, 38.32], [1.15, 5.6, 36.33], [4.0, 5.6, 36.05], [1.15, 5.6, 33.49], [4.0, 5.6, 33.22], [4.0, 5.6, 31.22], [5.44, 1.31, 30.47], [5.44, 4.18, 30.5], [1.15, 5.59, 29.69], [1.13, 5.56, 27.66], [4.06, 5.55, 27.21], [4.01, 2.75, 50.84], [1.15, 2.74, 50.41], [1.15, 2.75, 48.43], [2.58, 4.17, 47.66], [2.58, 1.32, 47.66], [4.0, 2.75, 46.92], [4.0, 2.75, 44.93], [1.15, 2.75, 44.65], [4.0, 2.75, 42.09], [1.15, 2.75, 41.82], [1.15, 2.75, 39.83], [2.58, 4.17, 39.07], [2.58, 1.33, 39.07], [4.0, 2.75, 38.32], [4.0, 2.75, 36.33], [1.15, 2.75, 36.05], [4.0, 2.75, 33.49], [1.15, 2.75, 33.22], [1.15, 2.75, 31.23], [2.56, 4.19, 30.5], [2.56, 1.31, 30.48], [4.0, 2.75, 29.73], [4.02, 2.81, 27.82], [1.13, 2.75, 27.34]], "relaxed_positions_A": [[1.28, 3.2, 6.76], [5.66, 3.94, 7.39], [4.09, 4.57, 7.31], [2.75, 3.1, 7.93], [5.61, 1.12, 9.0], [0.09, 4.37, 9.13], [4.18, 5.61, 9.04], [1.35, 0.05, 9.37], [2.71, 4.44, 9.38], [2.79, 1.27, 9.11], [0.01, 2.7, 10.17], [1.56, 0.08, 11.17], [4.09, 0.01, 11.05], [2.87, 1.45, 11.2], [2.83, 4.28, 11.22], [4.12, 2.85, 11.3], [1.57, 2.84, 11.32], [5.64, 5.7, 12.22], [2.85, 4.12, 13.11], [2.85, 1.58, 13.11], [1.43, 2.85, 13.22], [4.28, 2.85, 13.22], [0.0, 1.58, 13.33], [5.7, 4.12, 13.33], [2.85, 0.0, 14.23], [4.43, 2.85, 15.13], [1.27, 2.85, 15.13], [0.0, 4.28, 15.23], [0.0, 1.43, 15.23], [1.27, 0.0, 15.34], [4.43, 0.0, 15.34], [2.85, 2.85, 16.24], [5.7, 1.27, 17.14], [5.7, 4.43, 17.14], [4.28, 0.0, 17.25], [1.43, 0.0, 17.25], [2.85, 4.43, 17.36], [2.85, 1.27, 17.36], [5.7, 2.85, 18.26], [1.58, 0.0, 19.16], [4.12, 0.0, 19.16], [2.85, 1.43, 19.26], [2.85, 4.28, 19.26], [4.12, 2.85, 19.37], [1.58, 2.85, 19.37], [5.7, 5.68, 20.27], [2.85, 4.1, 21.16], [2.86, 1.57, 21.21], [1.42, 2.88, 21.29], [4.28, 2.88, 21.28], [5.68, 1.62, 21.3], [5.68, 4.13, 21.44], [2.87, 5.6, 22.31], [4.45, 2.86, 23.26], [1.29, 2.81, 23.2], [5.71, 4.33, 23.48], [0.01, 1.4, 23.1], [1.24, 0.08, 23.34], [4.42, 0.16, 23.47], [2.88, 1.98, 24.06], [0.24, 4.33, 25.31], [1.21, 5.58, 25.95], [2.28, 1.16, 25.66], [1.14, 5.58, 50.94], [3.98, 5.57, 50.51], [3.98, 5.58, 48.53], [5.41, 1.3, 47.76], [5.41, 4.16, 47.76], [1.13, 5.58, 47.01], [1.13, 5.58, 45.02], [3.98, 5.59, 44.75], [1.13, 5.59, 42.19], [3.98, 5.58, 41.92], [3.98, 5.59, 39.92], [5.4, 1.31, 39.17], [5.4, 4.16, 39.17], [1.13, 5.58, 38.42], [1.13, 5.58, 36.42], [3.98, 5.59, 36.15], [1.13, 5.59, 33.59], [3.98, 5.58, 33.31], [3.98, 5.59, 31.33], [5.42, 1.29, 30.56], [5.42, 4.17, 30.61], [1.13, 5.58, 29.82], [1.1, 5.53, 27.78], [4.02, 5.56, 27.38], [3.99, 2.73, 50.94], [1.13, 2.72, 50.51], [1.13, 2.73, 48.53], [2.56, 4.16, 47.76], [2.56, 1.31, 47.76], [3.98, 2.73, 47.01], [3.98, 2.73, 45.02], [1.13, 2.74, 44.75], [3.98, 2.74, 42.19], [1.13, 2.73, 41.92], [1.13, 2.73, 39.92], [2.55, 4.16, 39.17], [2.55, 1.31, 39.17], [3.98, 2.73, 38.42], [3.98, 2.73, 36.42], [1.13, 2.74, 36.15], [3.98, 2.74, 33.59], [1.13, 2.73, 33.31], [1.13, 2.73, 31.33], [2.54, 4.17, 30.59], [2.54, 1.29, 30.57], [3.98, 2.74, 29.85], [3.99, 2.8, 27.92], [1.11, 2.73, 27.48]], "largest_force_eV_per_A": 0.06}, "notes_on_the_results": {"warnings": ["MgAl₂O₄'s bare levels, and so the dipole, are those of its partly filled plane, and may be far from a real surface's. So may the line-up, where the crystals hardly bond.", "Alone, the slab of MgAl₂O₄ has rearranged, moving an atom of O by 2.8 Å. Its bare levels are that slab's, and the work is measured against it.", "The method joins the film to the table's slab again only where under 0.5 J/m² of work is left, so this joined cell is the search's own, and may not be the lowest. A lower one would have a higher work, and could have another line-up and dipole.", "The comparison with measurements had each search's own bare slabs and joined cell, so it doesn't test a work that is found this way."], "why_null": "Values of valence_offset_eV, conduction_offset_eV, work_of_separation_J_per_m2, shortest_distance_across_A, interface_dipole_eV, alignment and bonding that aren't known to be sound are left out."}, "run_times": ["structure search with the learned potential PET-MAD and D3 (111 atoms): 269 s on 16 vCPUs (AMD EPYC).", "r²SCAN+rVV10 potentials and edges of a bulk crystal in our DFT code, 2 runs (8 to 14 atoms): 4 to 6 s each on 16 vCPUs (AMD EPYC).", "HSE06 band edges of a bulk crystal in our DFT code, 2 runs (8 to 14 atoms): 8 to 11 s each on 16 vCPUs (Intel Xeon).", "r²SCAN+rVV10 relaxation of a slab in our DFT code, 3 runs (48 to 111 atoms): 52 to 508 s each on 16 vCPUs (AMD EPYC).", "r²SCAN+rVV10 single point of a slab in our DFT code, 3 runs (48 to 111 atoms): 24 to 170 s each on 16 vCPUs (AMD EPYC, Intel Xeon).", "r²SCAN+rVV10 single point of the table's slab in our DFT code (63 atoms): 21 s on 16 vCPUs (AMD EPYC).", "HSE06 band edges of MgAl₂O₄, at listed points and over the zone, in our DFT code (14 atoms): 17 s on 16 vCPUs (AMD EPYC).", "HSE06 band edges of BaHfN₂, at listed points and over the zone, in our DFT code (8 atoms): 14 s on 16 vCPUs (AMD EPYC)."]}